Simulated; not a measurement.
{"series": "Pairs of Al on a site of Si with a defect on a site of Si in 4H-SiC, at the charge -1", "what_changes": "the partner", "about": "These values are gathered from the members' own records, and the series may have further members that aren't given here. A pair of members is compared in the methods that have both. The methods disagree on it if two put it in opposite orders, each by more than any stated margin, and it's otherwise too close to tell if one is within that margin. Signs are counted likewise. A percentage is null where the mean size is within the margin. Agreement between methods doesn't show that they're right.", "quantities": [{"quantity": "the relaxation volume with the Fermi level tied to the valence band's edge, in Å³", "methods_and_checks": ["Plane-wave PAW DFT, from supercells' stresses, with each method on its own lattice. Against measurements, and as a share of their mean size, HSE06 missed the volumes of 12 dopants in Si, Ge, GaAs and diamond by 20% on average, the pressure shifts of 16 levels in Si, Ge, GaAs and InP by 19%, and the traceless dipoles of 6 defects in Si and diamond by 26%, with every clear sign right. Most of those levels' shifts are largely the band's own. No other host was checked, and so no oxide or nitride."], "members": [{"member": "Al on a site of Si", "HSE06": 7.4, "DD-r²SCAN": 7.4, "r²SCAN": 7.2}, {"member": "B on a site of Si", "HSE06": 0.2, "DD-r²SCAN": 0.4, "r²SCAN": -0.1}, {"member": "Be on a site of Si", "HSE06": 3.3, "DD-r²SCAN": 3.6, "r²SCAN": 2.8}, {"member": "C on a site of Si", "HSE06": -6.3, "DD-r²SCAN": -6.0, "r²SCAN": -6.1}, {"member": "Mg on a site of Si", "HSE06": 11.3, "DD-r²SCAN": 11.3, "r²SCAN": 11.1}, {"member": "Sc on a site of Si", "HSE06": 12.8, "DD-r²SCAN": 12.8, "r²SCAN": 12.7}, {"member": "vanadium on a site of Si", "HSE06": 7.5, "DD-r²SCAN": 7.6, "r²SCAN": 7.5}], "agreement": {"margin": 0.7, "all methods": {"on_each_member's_sign": {"agree": 6, "disagree": 0, "too_close_to_tell": 1}, "on_each_pair's_order": {"agree": 20, "disagree": 0, "too_close_to_tell": 1}}, "DD-r²SCAN against HSE06": {"on_each_member's_sign": {"agree": 6, "disagree": 0, "too_close_to_tell": 1}, "on_each_pair's_order": {"agree": 20, "disagree": 0, "too_close_to_tell": 1}, "mean_difference": 0.129, "mean_absolute_difference_as_percent_of_the_mean_size": 1.8, "mean_absolute_difference_in_changes_between_members_as_percent_of_their_mean_size": 2.0}, "r²SCAN against HSE06": {"on_each_member's_sign": {"agree": 6, "disagree": 0, "too_close_to_tell": 1}, "on_each_pair's_order": {"agree": 20, "disagree": 0, "too_close_to_tell": 1}, "mean_difference": -0.157, "mean_absolute_difference_as_percent_of_the_mean_size": 3.1, "mean_absolute_difference_in_changes_between_members_as_percent_of_their_mean_size": 3.3}}}]}